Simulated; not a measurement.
{"formula": "In(SO4)(OH)", "space_group": "C2/c", "property": "band gap", "method": {"name": "HSE06, without phonons or spin–orbit coupling, but for the values that name the coupling", "program": "dft", "known_error": "In our tests on crystals other than halides to which it gave 4 to 6 eV, HSE06 missed 14 measured band gaps by 0.4 eV on average, nearly always too narrow, and 28 edges of absorption by as much, either way."}, "values": {"band_gap_eV": 5.38, "gap_type": "direct", "valence_top_at": "Γ", "conduction_bottom_at": "Γ", "least_direct_gap_eV": 5.38, "band_gap_with_spin_orbit_eV": 5.38}, "structure": {"cell": {"a": 7.757, "b": 7.36, "c": 7.725, "beta": 119.97}, "sites": [["In", "4c", 0.25, 0.25, 0], ["H", "4e", 0, 0.5141, 0.25], ["S", "4e", 0, 0.141, 0.25], ["O", "4e", 0, 0.6457, 0.25], ["O", "8f", 0.0921, 0.2626, 0.1672], ["O", "8f", 0.1532, 0.0272, 0.4107]], "relaxed_in": "r²SCAN", "starting_structure": "a guess, made by putting other elements into another crystal's structure, and relaxing or resizing it with learned potentials"}, "ground_state": {"method": "r²SCAN", "program": "dft", "energy_above_hull_meV_per_atom": 0, "band_gap_eV": 4.19, "magnetic_order": "none"}, "notes_on_the_results": {"notes": ["Spin–orbit coupling doesn't change the gap in r²SCAN on this structure, and so is taken not to change HSE06's."]}, "run_times": {"this_property": ["HSE06 single point with band energies (16 atoms, 32 k-points, bands at 2 k-points): 15 s on 16 vCPUs (AMD EPYC).", "r²SCAN+SOC single point with band energies (16 atoms, 45 k-points, with a search for the band edges over many further k-points): 15 s on 16 vCPUs (AMD EPYC).", "Together these used 8.0 vCPU-minutes.", "Of these, the runs added for a study of the band edges with spin–orbit coupling (methods run: r²SCAN+SOC) used 4.0 vCPU-minutes.", "A calculation may also rest on runs that weren't added for it."]}}